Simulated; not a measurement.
{"formula": "Ir2HfSn", "space_group": "P6_3/mmc", "property": "plasma frequency and Fermi velocity", "method": {"name": "r²SCAN", "program": "The DFT code and BoltzTraP2 26.3.1", "known_error": "In our tests on 28 metals, its plasma frequencies missed the measured ones by 13% in the median and were mostly too high, most of all in the magnets Fe and FeSn, at 1.7 and 2.6 times the measured."}, "notes": ["BoltzTraP2 interpolated the bands from 135 irreducible k-points. The sums over the Fermi surface are at 300 K, without spin–orbit coupling. The plasma frequency is Drude's, unscreened. All electrons are taken to have one mean free path λ, which isn't calculated. Correlations that make electrons heavier are left out."], "structure": {"cell": {"a": 4.377, "c": 8.693}, "sites": [["Hf", "2c", "1/3", "2/3", 0.25], ["Ir", "4f", "1/3", "2/3", 0.5967], ["Sn", "2a", 0, 0, 0]], "relaxed_in": "r²SCAN", "starting_structure": "a guess, made by putting other elements into a known structure and scaling its cell"}, "values": {"plasma_frequency_eV": 4.45, "rms_fermi_velocity_1e5_m_per_s": 4.67, "resistivity_times_mean_free_path_1e-16_ohm_m2": 13.0, "lowest_plasma_frequency_eV": 3.61, "highest_plasma_frequency_eV": 4.81, "resistivity_times_mean_free_path_along_best_axis_1e-16_ohm_m2": 11.6, "resistivity_times_mean_free_path_along_worst_axis_1e-16_ohm_m2": 17.4}, "ground_state": {"method": "r²SCAN", "program": "dft", "energy_above_hull_meV_per_atom": 139, "magnetic_order": "none"}, "notes_on_the_results": {"notes": ["The plasma frequency is 4.81 eV in the ab plane and 3.61 along c, with a root mean square of 4.45. On their own k-mesh, these sums have 0.63 states per eV and atom at the Fermi level.", "The resistivity times λ is 11.6 × 10⁻¹⁶ Ω m² in the ab plane and 17.4 along c, with a harmonic mean of 13.0."]}, "run_times": {"this_property": ["r²SCAN single point with band energies, 2 runs (8 atoms, 405 k-points): 17 s (bands at 64 k-points) and 23 s (bands at 135 k-points) on 4 vCPUs (AMD EPYC).", "r²SCAN single point with band energies (8 atoms, 405 k-points, bands at 320 k-points): 15 s on 16 vCPUs (AMD EPYC).", "BoltzTraP2, band interpolation and Boltzmann transport, 2 runs (8 atoms, 7 bands): 6 s (64 irreducible k-points) and 6 s (135 irreducible k-points) on 4 vCPUs (AMD EPYC).", "Together these used 7.5 vCPU-minutes."]}}